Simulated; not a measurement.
{"series": "Adsorption of the compounds MCl5 on hydroxylated monoclinic HfO₂(001), with 7.6 bridging OH per nm²", "what_changes": "the central atom M", "about": "These values are gathered from the members' own records, and the series may have further members that aren't given here. A pair of members is compared in the methods that have both. The methods disagree on it if two put it in opposite orders, each by more than any stated margin, and it's otherwise too close to tell if one is within that margin. Signs are counted likewise. A percentage is null where the mean size is within the margin. Agreement between methods doesn't show that they're right.", "quantities": [{"quantity": "adsorption energy, in eV", "methods_and_checks": ["Plane-wave PAW DFT, with one adsorbate in a periodic slab's cell. A learned potential proposed the poses, r²SCAN+rVV10 relaxed the best, and the other functionals took its lowest structure, which they relaxed again on metals and left as it was elsewhere, so another form may be lower in them. Each value is for the lowest structure found in which the adsorbate stays whole, counted from the clean slab and the free adsorbate, and is negative for binding. A member that reacted in every start, or in effect in its lowest structure, is missing. Reactions weren't searched for and no barrier was calculated, so a member with no remark on a lower product may be only metastable too. Members can also differ in their cell, as each one's coverage shows, and unlike surfaces in their slab's thickness and in how fully they're ended."], "members": [{"member": "MoCl5", "note": "0.9 per nm²; Mo bonded to the surface's O at 1.79 Å, hydrogen-bonded, with 1 Mo–Cl bond much stretched, with 1 O–H bond of the slab opened; its class is unchecked against measurements; its own record has a doubt", "r²SCAN+rVV10": -2.64, "rev-vdW-DF2": -2.19, "RPBE-D3": -2.17, "HSE06-D3": -2.94, "ωB97M-V": -2.87}, {"member": "TaCl5", "note": "0.9 per nm²; Ta bonded to the surface's O at 1.96 Å, hydrogen-bonded; its class is unchecked against measurements", "r²SCAN+rVV10": -2.29, "rev-vdW-DF2": -1.84, "RPBE-D3": -1.56, "HSE06-D3": -2.58, "ωB97M-V": -2.57}, {"member": "WCl5", "note": "0.9 per nm²; W bonded to the surface's O at 1.82 Å, hydrogen-bonded, with 1 O–H bond of the slab opened; its class is unchecked against measurements", "r²SCAN+rVV10": -2.76, "rev-vdW-DF2": -2.3, "RPBE-D3": -2.18, "HSE06-D3": -3.04, "ωB97M-V": -2.98}], "agreement": {"margin": 0.05, "all methods": {"on_each_member's_sign": {"agree": 3, "disagree": 0}, "on_each_pair's_order": {"agree": 2, "disagree": 0, "too_close_to_tell": 1}}, "rev-vdW-DF2 against r²SCAN+rVV10": {"on_each_member's_sign": {"agree": 3, "disagree": 0}, "on_each_pair's_order": {"agree": 3, "disagree": 0}, "mean_difference": 0.453, "mean_absolute_difference_as_percent_of_the_mean_size": 17.7, "mean_absolute_difference_in_changes_between_members_as_percent_of_their_mean_size": 2.1}, "RPBE-D3 against r²SCAN+rVV10": {"on_each_member's_sign": {"agree": 3, "disagree": 0}, "on_each_pair's_order": {"agree": 2, "disagree": 0, "too_close_to_tell": 1}, "mean_difference": 0.593, "mean_absolute_difference_as_percent_of_the_mean_size": 23.1, "mean_absolute_difference_in_changes_between_members_as_percent_of_their_mean_size": 55.3}, "HSE06-D3 against r²SCAN+rVV10": {"on_each_member's_sign": {"agree": 3, "disagree": 0}, "on_each_pair's_order": {"agree": 3, "disagree": 0}, "mean_difference": -0.29, "mean_absolute_difference_as_percent_of_the_mean_size": 11.3, "mean_absolute_difference_in_changes_between_members_as_percent_of_their_mean_size": 4.3}, "ωB97M-V against r²SCAN+rVV10": {"on_each_member's_sign": {"agree": 3, "disagree": 0}, "on_each_pair's_order": {"agree": 3, "disagree": 0}, "mean_difference": -0.243, "mean_absolute_difference_as_percent_of_the_mean_size": 9.5, "mean_absolute_difference_in_changes_between_members_as_percent_of_their_mean_size": 12.8}}}]}